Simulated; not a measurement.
{"reaction": "WOF4 + SiHCl3 → WO(SiCl3)F3 + HF", "what": "Silylation in the gas: the SiCl3 of SiHCl3 takes the place of F on W, and that leaves with its H.", "about": "One reaction of two uncharged molecules in the gas. The first is a precursor for atomic layer or chemical vapour deposition, a fragment of one or the product of its earlier exchanges, and the other a co-reactant, etchant, by-product or radical that it may meet. Such reactions run where doses overlap, and are only analogues of those on a surface. The reaction was listed by rule, so the same pair may react faster in another way, and its molecules may never have been made. Each is taken as a monomer, though some, such as BH3 and many of Al's, dimerise. Formulas show which atoms are joined, and no multiple bonds.", "method": {"program": "PySCF 2.15.1, in Gaussian basis sets with density fitting. Elements beyond Kr have scalar-relativistic core potentials, and lighter ones no relativity.", "search": "The learned potential OrbMol-v2 searched each molecule's shapes, conformers and spins. It sought the path from random guesses with the bonds half made, and by drawing the free molecules together, and followed each saddle down on both sides. Isomers of one complex are taken to interconvert freely.", "structures": "The lowest few forms of each molecule and the lowest path's saddles were relaxed in ωB97X-D3(BJ), in def2-TZVP with def2-SVP on C and H. So were that path's intermediates, and the reactants' complex and the deepest one where the potential binds them by over 34 kJ/mol, in one whole spin. That functional also gave the harmonic vibrations (by finite differences), the dipoles, the Mayer bond orders and the Hirshfeld charges, whose free atoms are spherical, spin-restricted Hartree–Fock ones. A structure that is marked as repeated is ωB97X-V's instead, as are its vibrations.", "energies": "Single points on those structures in def2-TZVPD, with no counterpoise correction. ωB97M-V is the main method, and each molecule has the spin that is lowest in it. Open shells are unrestricted, and so is a singlet saddle, pair's complex or molecule with a partly filled d shell, where ωB97X-D3(BJ) finds that lower. Those states were tested for stability only in that functional, from which the others start. The d⁰ molecules of Cr, Ru and Os were tested too, unless a doubt says otherwise, but are taken as open shells only where all four functionals prefer that by 8 kJ/mol or more, since exact exchange favours it. Other singlet molecules are restricted and untested. r²SCAN has no exact exchange, and usually puts barriers too low. Spin–orbit coupling is left out, but for the levels of free O, OH and halogen atoms, which are from separate first-order PBE0 runs in our DFT code.", "CCSD(T)": "On restricted Hartree–Fock orbitals with a frozen core, in def2-TZVPP, plus MP2's change on going to def2-QZVPP. It isn't extrapolated to a complete basis. Transition metals' outer s and p shells, and the d shells of Ga to Br and In to I, are correlated in these valence bases with no counterpoise correction, which overbinds their saddles and complexes (by up to 26 kJ/mol, or 39%, in a few tests in MP2).", "thermal_terms": "Ideal gases at 1 bar, of rigid rotors with unscaled harmonic vibrations, each in one conformer. The entropy of modes under about 100 cm⁻¹ is damped by Grimme's formula. All the methods share these terms.", "rates": "Transition-state theory from the free reactants over each saddle, with Eckart's tunnelling. That is in series with their meeting, as hard spheres 5 Å across, and with the products' parting, by detailed balance with such a meeting (or for a single product, with its falling apart at kT/h). They're forward rates, in the limit of high pressure, with any complex in a steady state. An error of 10 kJ/mol changes one eightfold at 300 °C. The shared entropies' error can be tenfold too, and isn't in the spread."}, "known_errors": ["Against measurements on small molecules, ωB97M-V missed three of our five marks. Its reaction enthalpies are off by 7 kJ/mol on average (8%) in 27 cases with no transition metal, which passed, and by 20 (24%) in 14 with one, which missed. Its 16 rates of abstraction are off threefold on average, which passed. Its 12 other rates are off twentyfold, and their changes between like cases by 106%, which missed. The worst are its only two of transition metals: Ti(NMe2)4 with NH3 is ten million times too slow, for no known reason, and Fe(CO)4 with H2, which changes spin, 20,000 times too fast. Its 20 activation energies are off by 7 kJ/mol (42%), which missed. In that order CCSD(T), which lacks that Ti case, is off by 6%, 16%, elevenfold, eightfold and 21%. Four more cases have no calculated rate. Nearly all the rates are of silanes and germanes, and none is of Mo, W, Ru, Rh or Ir, nor of an exchange between centres, a silylation, an addition to an oxo or a transfer of O.", "In 47 random cases with a rate, most of them small, a separate search from other random starts gave one over ten times higher in 1 (2%), by 300,000 times, and over ten times lower in 2.", "DFT refines only the potential's lowest saddle for a stage, unless that fails. "], "molecules": {"WOF4": {"spin": "singlet", "reacting_bonds": ["W–F 1.85 Å, order 1.02"], "charges_e": ["W +1.01"], "dipole_D": 0.39, "symmetry_number": 4}, "SiHCl3": {"spin": "singlet", "reacting_bonds": ["H–Si 1.47 Å, order 0.94"], "dipole_D": 0.83, "symmetry_number": 3}, "WO(SiCl3)F3": {"spin": "singlet", "reacting_bonds": ["W–Si 2.56 Å, order 0.85"], "charges_e": ["W +0.81"], "dipole_D": 0.05, "symmetry_number": 1}, "HF": {"spin": "singlet", "reacting_bonds": ["H–F 0.93 Å, order 0.97"], "dipole_D": 1.9, "symmetry_number": 1}}, "reaction_enthalpy_at_298_K_kJ_mol": {"ωB97M-V": 131.2, "PW6B95-D3(BJ)": 126.0, "PBE0-D3(BJ)": 120.6, "r²SCAN-D4": 143.4, "CCSD(T)": 129.7, "range": "22.8 kJ/mol, 18% of their mean size", "signs": "agree"}, "of_which_zero_point_kJ_mol": -3.0, "reaction_entropy_at_298_K_J_mol_K": -8.1, "ωB97M-V_reaction_free_energy_at_1_bar_kJ_mol": {"100 °C": 135.1, "200 °C": 136.9, "300 °C": 138.8, "400 °C": 140.6}, "paths": [{"whole_spin": "singlet", "tries": 192, "path": "The lowest found. A lower one may exist.", "stages": [{"repeated": "So it was repeated in ωB97X-V, which gave any structure and vibrations here. ", "saddle_between": "the reactants' complex and the products' complex, by descents in DFT", "imaginary_mode_cm-1": "1152i", "enthalpy_over_the_free_reactants_at_298_K_kJ_mol": {"ωB97M-V": 209.4, "PW6B95-D3(BJ)": 201.6, "PBE0-D3(BJ)": 190.2, "r²SCAN-D4": 191.1, "CCSD(T)": 207.7, "range": "19.2 kJ/mol, 10% of their mean size", "signs": "agree"}, "of_which_zero_point_kJ_mol": -5.6, "entropy_at_298_K_J_mol_K": -160.3, "parting": ["W–F 2.14 Å, order 0.43", "H–Si 1.83 Å, order 0.38"], "forming": ["W–Si 2.90 Å, order 0.46", "H–F 1.20 Å, order 0.37"], "other_bonds_between_the_two": ["W–H 2.00 Å, order 0.19"], "charge_on_the_first_reactants_atoms_e": -0.08, "structure_Å": "W 0.00 0.00 0.00; F 1.36 1.24 -0.08; F -1.31 1.00 -1.37; F 0.48 -0.83 -1.57; F -1.03 0.98 1.18; O 0.47 -1.21 1.05; Cl -2.98 -1.71 1.69; Si -2.41 -1.61 -0.25; H -1.77 -0.03 -0.95; Cl -1.60 -3.37 -0.83; Cl -4.04 -1.22 -1.40"}], "lowest_complexes_found": [{"what": "the products' complex", "enthalpy_over_the_free_reactants_at_298_K_kJ_mol": {"ωB97M-V": 88.5, "PW6B95-D3(BJ)": 87.7, "PBE0-D3(BJ)": 81.4, "r²SCAN-D4": 96.7, "range": "15.3 kJ/mol, 17% of their mean size", "signs": "agree"}, "entropy_at_298_K_J_mol_K": -148.5, "parting": ["W–F 2.43 Å, order 0.21", "H–Si 2.82 Å, order 0.00"], "forming": ["W–Si 2.60 Å, order 0.83", "H–F 0.96 Å, order 0.85"], "charge_on_the_first_reactants_atoms_e": -0.14}]}], "rates": {"°C": [100, 200, 300, 400], "log10_rate_constant_cm3_per_molecule_and_s": {"ωB97M-V": [-43.8, -37.7, -33.7, -30.8], "PW6B95-D3(BJ)": [-42.7, -36.8, -33.0, -30.2], "PBE0-D3(BJ)": [-41.1, -35.6, -31.9, -29.3], "r²SCAN-D4": [-41.3, -35.7, -32.0, -29.4], "CCSD(T)": [-43.6, -37.5, -33.5, -30.7], "range": [2.7, 2.1, 1.8, 1.5]}, "ωB97M-V_log10_chance_per_collision": [-34.2, -28.1, -24.1, -21.3], "ωB97M-V_limited_at_300_°C_by": "a saddle", "ωB97M-V_tunnelling_factor_at_the_highest_saddle": [2.6, 1.8, 1.5, 1.3]}, "run_times": ["search over shapes, conformers and spins, with the learned potential OrbMol-v2, 4 runs (2 to 9 atoms): 12 to 29 s each on 4 vCPUs (AMD EPYC).", "ωB97X-D3(BJ) relaxations and vibrations, and single points in four functionals, in PySCF, 2 runs (5 to 6 atoms): 83 to 185 s each on 8 vCPUs (AMD EPYC, Intel Xeon).", "ωB97X-D3(BJ) relaxations and vibrations, and single points in four functionals, in PySCF (9 atoms): 472 s on 16 vCPUs (Intel Xeon).", "ωB97X-D3(BJ) relaxations and vibrations, and single points in four functionals, in PySCF (2 atoms): 10 s on 4 vCPUs (AMD EPYC).", "search for a reaction's path, with the learned potential OrbMol-v2, 2 runs (11 atoms): 307 to 592 s each on 16 vCPUs (AMD EPYC).", "ωB97X-D3(BJ) saddle search and vibrations, and single points in four functionals, in PySCF (11 atoms): 3,213 s on 16 vCPUs (AMD EPYC).", "ωB97X-V saddle search and vibrations, and single points in four functionals, in PySCF (11 atoms): 2,532 s on 32 vCPUs (AMD EPYC).", "ωB97X-D3(BJ) relaxation of a complex, its vibrations, and single points in four functionals, in PySCF (11 atoms): 1,101 s on 16 vCPUs (Intel Xeon).", "CCSD(T) in a triple-zeta basis, and MP2 in that and a quadruple-zeta one, in PySCF (11 atoms): 5,179 s on 32 vCPUs (AMD EPYC).", "CCSD(T) in a triple-zeta basis, and MP2 in that and a quadruple-zeta one, in PySCF (6 atoms): 486 s on 8 vCPUs (AMD EPYC).", "CCSD(T) in a triple-zeta basis, and MP2 in that and a quadruple-zeta one, in PySCF, 2 runs (2 to 5 atoms): 4 to 143 s each on 4 vCPUs (AMD EPYC).", "CCSD(T) in a triple-zeta basis, and MP2 in that and a quadruple-zeta one, in PySCF (9 atoms): 3,668 s on 16 vCPUs (AMD EPYC)."]}